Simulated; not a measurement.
{"formula": "Gd4Hf3O12", "space_group": "P-1", "property": "orbital make-up of the electronic states", "method": {"name": "r²SCAN, with Löwdin's projections of the states", "program": "our DFT code", "known_error": "In our tests on 61 crystals, our DFT code and VASP agreed within 0.05 eV on a centre and 1 point on a share nine times in ten, but another choice of orbitals often changes a share by 10 to 60% of itself, and typically moves a centre by 0.1 eV, or by 0.3 for an early metal's d and 0.7 for a metal's p."}, "notes": ["Our DFT code projects the states on free atoms' orbitals, made orthogonal by Löwdin's method, and our own script averages over energy, so counts and shares are approximate.", "A shell's centre is the mean energy of the middle 80% of its filled states, over all its element's atoms, and its marks are the means around their 10% and 90% points. Its count includes its share of the bonds, so a formally empty shell has one too.", "What a shell has below the lowest energy that is counted, as in the 2s bands of N, O and F, is left out, so its count can be short.", "r²SCAN puts Gd's filled 4f states about 3 eV too high, and its empty ones too low.", "Energies are from the valence-band top, and states are counted down to −12 eV. A shell may have gaps between its marks, so its centre is a mean and needn't be a level. Weight in a distant band can pull a mark far out, and the centre too.", "The shares of the highest filled and the lowest empty state are means over any states that are degenerate with them. Those within 0.3 eV can differ, since a flatter band nearby can outweigh that state.", "The rest of the states lies in shells that aren't named, such as most elements' outer s, or in no orbital, as between the atoms. Most metals' empty p shells aren't projected on, so their neighbours' counts and shares take in part of that weight.", "The d shell of Gd is wide enough to take in part of the neighbours' states, so its weight in the filled states can be too high.", "These states are calculated without spin–orbit coupling, which would split Gd 4f and Hf 5d.", "The remaining notes are on the crystal's structure and ground state.", "The gap in r²SCAN is typically 20 to 30% too narrow, by our tests.", "r²SCAN can choose the wrong magnetic order, or give one to a crystal that really has none."], "caution": "The crystal's structure or ground state is in some doubt; see the notes after the results.", "structure": {"cell": {"a": 6.396, "b": 6.508, "c": 12.81, "alpha": 99.17, "beta": 99.05, "gamma": 99.33}, "sites": [["Gd", "2i", 0.1164, 0.1319, 0.4005], ["Gd", "2i", 0.1909, 0.3876, 0.6822], ["Gd", "2i", 0.2071, 0.3903, 0.1811], ["Gd", "2i", 0.3561, 0.6975, 0.9493], ["Hf", "2i", 0.107, 0.1411, 0.9046], ["Hf", "2i", 0.3523, 0.669, 0.4485], ["Hf", "2i", 0.4898, 0.9923, 0.7463], ["O", "2i", 0.0612, 0.8363, 0.9618], ["O", "2i", 0.0661, 0.4095, 0.8435], ["O", "2i", 0.0943, 0.817, 0.4622], ["O", "2i", 0.0987, 0.4374, 0.3442], ["O", "2i", 0.1794, 0.0536, 0.7197], ["O", "2i", 0.1885, 0.0293, 0.2036], ["O", "2i", 0.3118, 0.3964, 0.0249], ["O", "2i", 0.3311, 0.4222, 0.533], ["O", "2i", 0.4197, 0.0736, 0.9034], ["O", "2i", 0.4294, 0.7059, 0.2974], ["O", "2i", 0.4275, 0.6852, 0.7784], ["O", "2i", 0.4832, 0.1213, 0.4099]], "relaxed_in": "r²SCAN", "starting_structure": "a guess, made by putting other elements into another crystal's structure, and relaxing or resizing it with learned potentials"}, "values": {"filled_shells": {"Gd 5d": {"electrons_per_atom": 1.2, "centre_eV": -2.56, "lower_mark_eV": -3.8, "upper_mark_eV": -0.9}, "Gd 4f": {"electrons_per_atom": 7.1, "centre_eV": -1.93, "lower_mark_eV": -2.5, "upper_mark_eV": -1.2}, "Hf 5d": {"electrons_per_atom": 1.7, "centre_eV": -3.01, "lower_mark_eV": -3.9, "upper_mark_eV": -1.4}, "O 2p": {"electrons_per_atom": 4.9, "centre_eV": -1.99, "lower_mark_eV": -3.7, "upper_mark_eV": -0.5}}, "shares_within_0.3_eV_of_the_valence_band_top_percent": {"O 2p": 83, "Gd 4f": 11, "Gd 5d": 2, "Hf 5d": 1, "the rest": 3}, "shares_within_0.3_eV_of_the_conduction_band_bottom_percent": {"Gd 4f": 40, "Hf 5d": 27, "Gd 5d": 19, "O 2p": 6, "the rest": 8}, "shares_of_the_highest_filled_state_percent": {"O 2p": 81, "Gd 4f": 14, "Gd 5d": 2, "Hf 5d": 1, "the rest": 3}, "shares_of_the_lowest_empty_state_percent": {"Hf 5d": 27, "Gd 4f": 17, "Gd 5d": 15, "O 2p": 8, "the rest": 33}}, "ground_state": {"method": "r²SCAN", "program": "our DFT code", "energy_above_hull_meV_per_atom": 15, "magnetic_order": "antiferromagnetic", "kind_of_order_is_decided_in_this_method": false}, "notes_on_the_results": {"notes": ["The remaining notes are on the crystal's structure and ground state.", "The crystal lies 15 meV per atom above another structure of this formula, one built by analogy with a form of Y₄Zr₃O₁₂, in space group P-1 too but with its atoms arranged differently.", "The magnetic order is undecided, since the lowest states are too close to rank with confidence."]}, "run_times": {"this_property": ["Our DFT code, r²SCAN single point with density of states (38 atoms, 48 k-points, 405-point k-mesh for the density of states, spin-polarised): 20 min on 16 vCPUs (AMD EPYC)."]}}